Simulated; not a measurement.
{"material": "Pnma MoO₃(100) on I-42d MgGeP₂(110)", "family": "junctions of semiconductors and insulators", "design": {"substrate": "MgGeP2", "film": "MoO3", "fit": 1}, "method": "One abrupt interface between two stoichiometric slabs in vacuum, at 0 K, with the film strained to the substrate. Indices are on the axes of each space group's standard setting. Each crystal was relaxed beforehand in r²SCAN+rVV10 in VASP. The learned potential PET-MAD ranked its faces and endings, and with D3 chose the arrangement, and but for magnetic metals and some other magnets set the film's thinning and inner displacements and each slab's far face, which DFT holds as they are. r²SCAN+rVV10 in our DFT code (PAW, 480 eV, dipole correction) relaxed up to 6 Å on each side of the interface, and the same atoms of each slab alone, for up to three pairs of endings. The values are those of the pair with the highest work of separation less the cost of its two cuts, which is the potential's less what the bare slabs gain in DFT. Band edges are those of the unstrained bulk crystals in HSE06, plus any spin–orbit shift from r²SCAN in VASP, lined up by the atoms' potentials in each slab's middle, and followed to the interface along any field there.", "check_against_measurements": {"summary": "The valence offsets were compared with published measurements on 103 pairs, whatever face was measured, and the conduction offsets on 40, many of them derived from measured gaps. They were 0.91 and 0.93 eV off (root mean square). Half of the valence offsets were within 0.38 eV, but 19 missed by over 1 eV, and the worst by 3.9 eV. Sorted afterwards, those with a face that is said to be made neutral by a partly filled plane, or with a warning of a field, did no better than predicting no change, and those with a gap of over 6 eV were about 1.2 eV off. The work and the dipole are unchecked. About a fifth of the library was added after this comparison: most of its magnets, ordered alloys and semimetals, every crystal of over 24 atoms, and those with Pr, Nd or a noble gas.", "properties": {"valence offset": {"bar": "missed, with a mean error in a change of 0.92 eV, against a bar of 0.35 and 1.76 for predicting no change", "least_change_taken_as_resolved": "0.95 eV"}, "conduction offset": {"bar": "missed, with a mean error in a change of 0.70 eV, against a bar of 0.35 and 1.42 for predicting no change", "least_change_taken_as_resolved": "0.95 eV"}}}, "known_limit": "Our DFT code often warns that a k-mesh, which is shifted off Γ, lacks the crystal's symmetry. For 107 bulk crystals with that warning, the HSE06 gaps were within 0.1 eV of VASP's. Its effect on the slabs is untested.", "warnings": ["Nothing tests how far the two crystals would react in time, or whether this interface could be grown. Other faces, endings or oxygen contents can give very different values."], "caution": "Some of these results are doubtful; see the notes after them.", "substrate": {"formula": "MgGeP2", "space_group": "I-42d", "lattice_lengths_A": [5.746, 5.746, 10.588], "face": "(110)", "cells_in_the_ending": 1, "outer_planes_before_relaxing": "MgGeP₂, MgGeP₂ at 2.2 Å", "on_the_relaxed_bare_face": "each element's outermost atom lies at a depth of 0.0 Å for P, 0.7 Å for Mg and 0.8 Å for Ge", "hse06_gap_eV": 2.09, "r2scan_rvv10_gap_without_spin_orbit_coupling_eV": 1.67, "spin_orbit_coupling_included": true, "bare_ionisation_energy_eV": 5.79, "bare_electron_affinity_eV": 3.71}, "film": {"formula": "MoO3", "space_group": "Pnma", "lattice_lengths_A": [13.616, 3.687, 3.901], "face": "(100)", "cells_in_the_ending": 1, "outer_planes_before_relaxing": "O, MoO at 1.8 Å, O at 2.2 Å", "on_the_relaxed_bare_face": "each element's outermost atom lies at a depth of 0.0 Å for O and 1.7 Å for Mo", "note": "The lattice lengths are the unstrained crystal's, and the bare levels the strained film's.", "hse06_gap_eV": 3.2, "r2scan_rvv10_gap_without_spin_orbit_coupling_eV": 2.25, "spin_orbit_coupling_included": true, "bare_ionisation_energy_eV": 9.53, "bare_electron_affinity_eV": 6.33}, "fit": "6 cells of MoO₃(100) on 2 of MgGeP₂(110), with [001] along [1-10], in 86.0 Å² and 216 atoms; the film is strained by +4.1% and −4.3% in the plane and +0.6% along its normal", "values": {"valence_offset_eV": -1.93, "conduction_offset_eV": -0.81, "work_of_separation_J_per_m2": 0.58, "shortest_distance_across_A": 1.87, "interface_dipole_eV": 1.81, "alignment": "staggered (type II), with the lower conduction edge in MoO₃ and the higher valence edge in MgGeP₂"}, "standard_errors": {}, "definitions": {"valence_offset_eV": "The film's valence edge less the substrate's.", "conduction_offset_eV": "The film's conduction edge less the substrate's.", "work_of_separation_J_per_m2": "The energy to part the interface into two relaxed slabs, with the film still strained.", "shortest_distance_across_A": "The shortest distance between an atom of the substrate and one of the film.", "interface_dipole_eV": "How far joining raises the film's levels against the substrate's, from where a common vacuum level puts them."}, "search": ["the learned potential PET-MAD, with D3's dispersion, relaxed 32 placings, and has a work of separation of 0.82 J/m² for this one", "MgGeP₂ ends, before relaxing and in one cell of its face, in MgGeP₂, MgGeP₂ at 2.2 Å", "MoO₃ ends, before relaxing and in one cell of its face, in O, MoO at 1.8 Å, O at 2.2 Å"], "other_endings": [], "bonding": "shortest distance across 1.87 Å (O–Ge, the film's atom first); contacts within 1.17 times their covalent radii and 0.7 Å of both atoms' shortest: O–Ge 1.2 per nm² at 1.87 Å, O–Mg 2.3 per nm² at 1.92–1.96 Å", "structure": {"cell_A": [[4.947, 6.446, 0.0], [-8.399, 6.446, 0.0], [0.0, 0.0, 51.84]], "symbols": "P Mg Ge P P Mg Ge P P Mg Ge P P Mg Ge P P Mg Ge P P Mg Ge P P Mg Ge P P Mg Ge P P Mg Ge P P Mg Ge P P Mg Ge P P Mg Ge P P Mg Ge P P Mg Ge P P Mg Ge P P Mg Ge P P Mg Ge P P Mg Ge P O Mo O O O O Mo O O Mo O O O O Mo O O Mo O O O O Mo O O Mo O O O O Mo O O Mo O O O O Mo O O Mo O O O O Mo O O Mo O O O O Mo O O Mo O O O O Mo O O Mo O O O O Mo O O Mo O O O O Mo O O Mo O O O O Mo O O Mo O O O O Mo O O Mo O O O O Mo O O Mo O O O O Mo O O Mo O O O O Mo O O Mo O O O O Mo O O Mo O O O O Mo O O Mo O O O O Mo O", "substrate_atoms": 72, "positions_from_the_learned_potential_A": [[-3.56, 10.29, 6.6], [-1.49, 6.23, 7.27], [-5.46, 9.53, 7.4], [-5.83, 7.29, 6.97], [1.49, 4.1, 8.85], [-0.88, 3.23, 8.91], [1.64, 6.43, 8.99], [-2.83, 7.17, 9.17], [-6.16, 7.14, 10.91], [2.47, 3.22, 11.06], [-1.7, 6.44, 11.07], [-3.54, 10.56, 11.14], [-2.7, 7.35, 12.96], [1.61, 6.45, 13.08], [-0.86, 3.22, 13.08], [1.35, 3.93, 13.2], [-3.71, 10.38, 14.99], [-1.73, 6.45, 15.11], [-5.93, 9.67, 15.11], [-6.04, 7.35, 15.24], [1.5, 4.13, 17.02], [-0.86, 3.22, 17.14], [1.61, 6.45, 17.14], [-2.85, 7.15, 17.27], [-6.27, 7.23, 19.0], [2.23, 3.3, 19.31], [-1.62, 6.38, 19.12], [-3.78, 10.57, 19.21], [-2.3, 7.43, 21.14], [1.47, 6.32, 21.37], [-0.99, 3.17, 21.4], [1.27, 3.82, 21.67], [-3.51, 10.13, 23.19], [-3.16, 12.66, 23.25], [-5.64, 9.21, 23.16], [-5.68, 6.97, 23.33], [-1.84, 3.84, 6.6], [-3.21, 12.67, 7.27], [-3.73, 3.09, 7.4], [0.84, 7.29, 6.97], [-5.18, 4.1, 8.85], [-2.6, 9.67, 8.91], [-5.04, 6.43, 8.99], [3.84, 7.17, 9.17], [0.51, 7.14, 10.91], [0.74, 9.67, 11.06], [-8.38, 6.44, 11.07], [-1.82, 4.12, 11.14], [-0.98, 0.9, 12.96], [-5.06, 6.45, 13.08], [-2.59, 9.67, 13.08], [-0.38, 10.38, 13.2], [-1.99, 3.93, 14.99], [-8.4, 6.45, 15.11], [-4.2, 3.22, 15.11], [0.64, 7.35, 15.24], [-5.18, 4.13, 17.02], [-2.59, 9.67, 17.14], [-5.06, 6.45, 17.14], [3.82, 7.15, 17.27], [0.59, 7.08, 19.09], [-4.12, 3.17, 19.08], [4.85, 6.45, 19.24], [-1.77, 4.07, 19.35], [3.89, 7.26, 21.26], [-4.97, 6.59, 21.04], [-2.7, 9.79, 21.08], [-0.55, 10.58, 20.98], [-2.45, 3.69, 23.19], [-3.12, 6.23, 23.54], [0.49, 9.31, 22.45], [-0.62, 7.29, 22.63], [3.22, 7.11, 45.24], [3.09, 6.94, 43.59], [2.05, 5.57, 43.4], [4.74, 6.18, 42.98], [0.83, 3.99, 41.13], [3.52, 4.6, 40.76], [2.48, 3.24, 40.54], [2.37, 3.1, 38.87], [2.21, 5.77, 38.4], [2.32, 5.92, 36.75], [0.88, 4.07, 36.52], [-4.93, 10.96, 36.16], [2.11, 5.65, 34.3], [-3.71, 12.53, 33.94], [3.24, 4.24, 33.71], [3.37, 4.42, 32.06], [3.21, 7.09, 31.51], [3.08, 6.92, 29.86], [2.05, 5.55, 29.63], [-3.66, 12.6, 29.16], [0.82, 3.94, 27.35], [3.5, 4.63, 26.94], [2.47, 3.28, 26.76], [2.26, 3.2, 25.0], [0.75, 3.89, 45.24], [0.62, 3.72, 43.59], [-0.43, 2.35, 43.4], [2.27, 2.96, 42.98], [3.31, 7.21, 41.13], [1.05, 1.38, 40.76], [0.01, 0.02, 40.54], [4.84, 6.32, 38.87], [-0.26, 2.54, 38.4], [-0.15, 2.7, 36.75], [3.35, 7.29, 36.52], [-7.41, 7.74, 36.16], [-0.37, 2.43, 34.3], [-6.18, 9.31, 33.94], [0.77, 1.02, 33.71], [0.9, 1.2, 32.06], [0.73, 3.86, 31.51], [0.64, 3.71, 29.86], [-0.38, 2.33, 29.62], [-6.11, 9.41, 29.17], [3.32, 7.21, 27.43], [-7.33, 7.82, 26.96], [0.01, 0.05, 26.85], [4.68, 6.4, 25.14], [-2.38, 11.41, 45.24], [-2.51, 11.24, 43.59], [-3.55, 9.87, 43.4], [-0.86, 10.48, 42.98], [-4.77, 8.29, 41.13], [-2.07, 8.9, 40.76], [-3.12, 7.54, 40.54], [-3.23, 7.39, 38.87], [-3.39, 10.06, 38.4], [-3.28, 10.22, 36.75], [-4.72, 8.36, 36.52], [-2.13, 8.81, 36.16], [-3.49, 9.95, 34.3], [-0.91, 10.39, 33.94], [-2.36, 8.54, 33.71], [-2.23, 8.72, 32.06], [-2.39, 11.38, 31.51], [-2.51, 11.23, 29.86], [-3.55, 9.86, 29.62], [-0.87, 10.49, 29.2], [-4.78, 8.32, 27.21], [-2.06, 8.9, 27.04], [-3.08, 7.53, 26.91], [-3.02, 7.21, 25.21], [-4.85, 8.18, 45.24], [-4.98, 8.01, 43.59], [-6.03, 6.65, 43.4], [-3.33, 7.26, 42.98], [-2.29, 11.51, 41.13], [-4.55, 5.67, 40.76], [-5.59, 4.32, 40.54], [-0.76, 10.62, 38.87], [-5.86, 6.84, 38.4], [-5.75, 6.99, 36.75], [-2.25, 11.59, 36.52], [-4.61, 5.59, 36.16], [-5.97, 6.72, 34.3], [-3.38, 7.16, 33.94], [-4.83, 5.31, 33.71], [-4.7, 5.49, 32.06], [-4.87, 8.16, 31.51], [-4.98, 8.03, 29.86], [-6.03, 6.67, 29.61], [-3.37, 7.25, 29.14], [-2.32, 11.5, 27.29], [-4.55, 5.71, 26.97], [-5.56, 4.33, 26.8], [-0.66, 10.51, 25.13], [0.42, 9.26, 45.24], [0.29, 9.09, 43.59], [-0.75, 7.72, 43.4], [1.94, 8.33, 42.98], [-1.97, 6.14, 41.13], [0.72, 6.75, 40.76], [-0.32, 5.39, 40.54], [-0.43, 5.25, 38.87], [-0.59, 7.91, 38.4], [-0.48, 8.07, 36.75], [-1.92, 6.21, 36.52], [0.67, 6.66, 36.16], [-0.69, 7.8, 34.3], [1.89, 8.24, 33.94], [0.44, 6.39, 33.71], [0.57, 6.57, 32.06], [0.41, 9.24, 31.51], [0.28, 9.09, 29.86], [-0.77, 7.74, 29.62], [1.94, 8.32, 29.25], [-1.98, 6.08, 27.43], [0.71, 6.7, 27.13], [-0.33, 5.37, 26.81], [-0.42, 5.33, 25.12], [-2.05, 6.04, 45.24], [-2.18, 5.86, 43.59], [-3.23, 4.5, 43.4], [-0.53, 5.11, 42.98], [0.51, 9.36, 41.13], [-1.75, 3.52, 40.76], [-2.79, 2.17, 40.54], [2.04, 8.47, 38.87], [-3.06, 4.69, 38.4], [-2.95, 4.85, 36.75], [0.55, 9.44, 36.52], [-1.81, 3.44, 36.16], [-3.17, 4.57, 34.3], [-0.58, 5.01, 33.94], [-2.03, 3.17, 33.71], [-1.9, 3.35, 32.06], [-2.07, 6.01, 31.51], [-2.19, 5.84, 29.86], [-3.25, 4.5, 29.64], [-0.55, 5.07, 29.25], [0.52, 9.38, 27.41], [-1.78, 3.46, 26.73], [2.1, 8.54, 26.79], [1.82, 8.13, 25.18]], "relaxed_positions_A": [[-3.56, 10.29, 6.6], [-1.49, 6.23, 7.27], [-5.46, 9.53, 7.4], [-5.83, 7.29, 6.97], [1.49, 4.1, 8.85], [-0.88, 3.23, 8.91], [1.64, 6.43, 8.99], [-2.83, 7.17, 9.17], [-6.16, 7.14, 10.91], [2.47, 3.22, 11.06], [-1.7, 6.44, 11.07], [-3.54, 10.56, 11.14], [-2.7, 7.35, 12.96], [1.61, 6.45, 13.08], [-0.86, 3.22, 13.08], [1.35, 3.93, 13.2], [-3.71, 10.38, 14.99], [-1.73, 6.45, 15.11], [-5.93, 9.67, 15.11], [-6.04, 7.35, 15.24], [1.5, 4.13, 17.02], [-0.86, 3.22, 17.14], [1.61, 6.45, 17.14], [-2.85, 7.15, 17.27], [-6.26, 7.23, 19.0], [2.22, 3.32, 19.33], [-1.62, 6.39, 19.12], [-3.76, 10.56, 19.22], [-2.29, 7.44, 21.15], [1.48, 6.32, 21.36], [-0.99, 3.19, 21.4], [1.27, 3.83, 21.67], [-3.52, 10.16, 23.21], [-3.16, 12.69, 23.2], [-5.66, 9.24, 23.26], [-5.68, 6.98, 23.38], [-1.84, 3.84, 6.6], [-3.21, 12.67, 7.27], [-3.73, 3.09, 7.4], [0.84, 7.29, 6.97], [-5.18, 4.1, 8.85], [-2.6, 9.67, 8.91], [-5.04, 6.43, 8.99], [3.84, 7.17, 9.17], [0.51, 7.14, 10.91], [0.74, 9.67, 11.06], [-8.38, 6.44, 11.07], [-1.82, 4.12, 11.14], [-0.98, 0.9, 12.96], [-5.06, 6.45, 13.08], [-2.59, 9.67, 13.08], [-0.38, 10.38, 13.2], [-1.99, 3.93, 14.99], [-8.4, 6.45, 15.11], [-4.2, 3.22, 15.11], [0.64, 7.35, 15.24], [-5.18, 4.13, 17.02], [-2.59, 9.67, 17.14], [-5.06, 6.45, 17.14], [3.82, 7.15, 17.27], [0.58, 7.09, 19.08], [-4.13, 3.18, 19.1], [4.85, 6.45, 19.25], [-1.77, 4.08, 19.34], [3.88, 7.29, 21.24], [-5.01, 6.64, 21.07], [-2.7, 9.79, 21.12], [-0.54, 10.61, 21.03], [-2.4, 3.67, 23.22], [-3.18, 6.15, 23.54], [0.5, 9.31, 22.5], [-0.61, 7.28, 22.63], [3.27, 7.11, 45.11], [3.14, 6.94, 43.46], [2.1, 5.57, 43.27], [4.79, 6.18, 42.85], [0.88, 3.99, 41.0], [3.57, 4.6, 40.63], [2.53, 3.24, 40.41], [2.42, 3.1, 38.74], [2.26, 5.76, 38.27], [2.37, 5.92, 36.62], [0.93, 4.06, 36.39], [-4.88, 10.96, 36.04], [2.16, 5.65, 34.17], [-3.66, 12.53, 33.81], [3.29, 4.24, 33.58], [3.42, 4.42, 31.93], [3.26, 7.09, 31.39], [3.13, 6.91, 29.73], [2.1, 5.53, 29.53], [-3.6, 12.61, 29.1], [0.82, 3.93, 27.37], [3.58, 4.61, 26.88], [2.5, 3.28, 26.76], [2.17, 3.32, 24.96], [0.8, 3.89, 45.11], [0.67, 3.71, 43.46], [-0.38, 2.35, 43.27], [2.31, 2.96, 42.85], [3.36, 7.21, 41.0], [1.1, 1.37, 40.63], [0.06, 0.02, 40.41], [4.89, 6.32, 38.74], [-0.22, 2.54, 38.27], [-0.1, 2.7, 36.62], [3.4, 7.29, 36.39], [-7.36, 7.74, 36.04], [-0.32, 2.43, 34.17], [-6.13, 9.31, 33.81], [0.82, 1.02, 33.58], [0.95, 1.2, 31.93], [0.78, 3.86, 31.39], [0.66, 3.68, 29.73], [-0.36, 2.3, 29.54], [-6.07, 9.39, 29.04], [3.39, 7.2, 27.43], [-7.27, 7.82, 26.86], [0.05, 0.04, 26.77], [4.67, 6.43, 25.07], [-2.33, 11.41, 45.11], [-2.46, 11.24, 43.46], [-3.5, 9.87, 43.27], [-0.81, 10.48, 42.85], [-4.72, 8.29, 41.0], [-2.03, 8.89, 40.63], [-3.07, 7.54, 40.41], [-3.18, 7.39, 38.74], [-3.34, 10.06, 38.27], [-3.23, 10.22, 36.62], [-4.67, 8.36, 36.39], [-2.08, 8.81, 36.04], [-3.44, 9.95, 34.17], [-0.86, 10.39, 33.81], [-2.31, 8.54, 33.58], [-2.18, 8.72, 31.93], [-2.34, 11.38, 31.39], [-2.47, 11.21, 29.73], [-3.52, 9.85, 29.52], [-0.83, 10.49, 29.13], [-4.73, 8.28, 27.13], [-2.03, 8.95, 26.92], [-3.03, 7.54, 26.84], [-2.91, 7.16, 25.15], [-4.8, 8.18, 45.11], [-4.93, 8.01, 43.46], [-5.98, 6.64, 43.27], [-3.28, 7.26, 42.85], [-2.24, 11.51, 41.0], [-4.5, 5.67, 40.63], [-5.54, 4.32, 40.41], [-0.71, 10.62, 38.74], [-5.81, 6.84, 38.27], [-5.7, 6.99, 36.62], [-2.2, 11.58, 36.39], [-4.56, 5.59, 36.04], [-5.92, 6.72, 34.17], [-3.33, 7.16, 33.81], [-4.78, 5.31, 33.58], [-4.65, 5.49, 31.93], [-4.82, 8.16, 31.39], [-4.94, 8.01, 29.73], [-5.99, 6.65, 29.52], [-3.32, 7.26, 29.07], [-2.23, 11.53, 27.23], [-4.5, 5.65, 26.87], [-5.53, 4.26, 26.69], [-0.53, 10.44, 25.01], [0.47, 9.26, 45.11], [0.34, 9.09, 43.46], [-0.7, 7.72, 43.27], [1.99, 8.33, 42.85], [-1.92, 6.14, 41.0], [0.77, 6.75, 40.63], [-0.27, 5.39, 40.41], [-0.38, 5.25, 38.74], [-0.54, 7.91, 38.27], [-0.43, 8.07, 36.62], [-1.87, 6.21, 36.39], [0.72, 6.66, 36.04], [-0.64, 7.8, 34.17], [1.94, 8.24, 33.81], [0.49, 6.39, 33.58], [0.62, 6.57, 31.93], [0.46, 9.23, 31.39], [0.31, 9.06, 29.73], [-0.75, 7.71, 29.54], [1.96, 8.3, 29.15], [-1.92, 6.11, 27.45], [0.75, 6.68, 27.05], [-0.34, 5.31, 26.74], [-0.4, 5.27, 25.07], [-2.0, 6.03, 45.11], [-2.13, 5.86, 43.46], [-3.18, 4.5, 43.27], [-0.49, 5.11, 42.85], [0.56, 9.36, 41.0], [-1.7, 3.52, 40.63], [-2.74, 2.17, 40.41], [2.09, 8.47, 38.74], [-3.01, 4.69, 38.27], [-2.9, 4.85, 36.62], [0.6, 9.44, 36.39], [-1.76, 3.44, 36.04], [-3.12, 4.57, 34.17], [-0.53, 5.01, 33.81], [-1.98, 3.16, 33.58], [-1.85, 3.34, 31.93], [-2.02, 6.01, 31.39], [-2.15, 5.84, 29.72], [-3.22, 4.49, 29.54], [-0.51, 5.05, 29.19], [0.54, 9.36, 27.39], [-1.8, 3.41, 26.71], [2.09, 8.44, 26.74], [1.86, 8.08, 25.11]], "largest_force_eV_per_A": 0.133}, "notes_on_the_results": {"warnings": ["The joined cell has next to no gap in r²SCAN, so the offsets depend on how the states there are filled.", "The joined cell has rearranged, moving an atom of Mg in MgGeP₂ by 1.5 Å, and another search could end elsewhere."]}, "run_times": ["structure search with the learned potential PET-MAD and D3 (216 atoms): 753 s on 16 vCPUs (AMD EPYC).", "r²SCAN+rVV10 potentials and edges of a bulk crystal in our DFT code, 2 runs (8 to 16 atoms): 5 to 6 s each on 16 vCPUs (AMD EPYC).", "HSE06 band edges of a bulk crystal in our DFT code, 2 runs (8 to 16 atoms): 10 to 13 s each on 16 vCPUs (AMD EPYC, Intel Xeon).", "r²SCAN+rVV10 relaxation of a slab in our DFT code, 3 runs (72 to 216 atoms): 97 to 1,431 s each on 16 vCPUs (AMD EPYC, Intel Xeon).", "r²SCAN+rVV10 single point of a slab in our DFT code, 3 runs (72 to 216 atoms): 54 to 239 s each on 16 vCPUs (AMD EPYC, Intel Xeon)."]}